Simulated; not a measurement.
{"material": "R3m MoS₂(0001) on R-3c Al₂O₃(0001)", "family": "junctions of semiconductors and insulators", "design": {"substrate": "Al2O3", "film": "MoS2 R3m", "fit": 1}, "method": "One abrupt interface between two stoichiometric slabs in vacuum, at 0 K, with the film strained to the substrate. Each crystal was relaxed beforehand in r²SCAN+rVV10 in VASP. The learned potential PET-MAD ranked its faces and endings, and with D3 chose the arrangement, and but for a ferromagnet set the film's thinning and inner displacements and each slab's far face, which DFT holds as they are. r²SCAN+rVV10 in our DFT code (PAW, 480 eV, dipole correction) relaxed up to 6 Å on each side of the interface, and the same atoms of each slab alone, for up to three pairs of endings. The values are those of the pair with the highest work of separation less what its two cuts cost in the potential. Band edges are those of the unstrained bulk crystals in HSE06, plus any spin–orbit shift from r²SCAN in VASP, lined up by the atoms' potentials in each slab's middle, and followed to the interface along any field there.", "check_against_measurements": {"summary": "The valence offsets were compared with published measurements on 103 pairs, whatever face was measured, and the conduction offsets on 40, many of them derived from measured gaps. They were 0.91 and 0.93 eV off (root mean square). Half of the valence offsets were within 0.38 eV, but 19 missed by over 1 eV, and the worst by 3.9 eV. Sorted afterwards, those with a face that is said to be made neutral by a partly filled plane, or with a warning of a field, did no better than predicting no change, and those with a gap of over 6 eV were about 1.2 eV off. The work and the dipole are unchecked. About a fifth of the library was added after this comparison: most of its magnets, ordered alloys and semimetals, every crystal of over 24 atoms, and those with Pr, Nd or a noble gas.", "properties": {"valence offset": {"bar": "missed, with a mean error in a change of 0.92 eV, against a bar of 0.35 and 1.76 for predicting no change", "least_change_taken_as_resolved": "0.95 eV"}, "conduction offset": {"bar": "missed, with a mean error in a change of 0.70 eV, against a bar of 0.35 and 1.42 for predicting no change", "least_change_taken_as_resolved": "0.95 eV"}}}, "known_limit": "Our DFT code often warns that a k-mesh, which is shifted off Γ, lacks the crystal's symmetry. For 107 bulk crystals with that warning, the HSE06 gaps were within 0.1 eV of VASP's. Its effect on the slabs is untested.", "warnings": ["Nothing tests whether the two crystals would react, or whether this interface could be grown. Other faces, endings or oxygen contents can give very different values."], "substrate": {"formula": "Al2O3", "space_group": "R-3c", "lattice_lengths_A": [4.749, 4.749, 12.952], "face": "(0001)", "cells_in_the_ending": 1, "outer_planes_before_relaxing": "Al, O₃ at 0.8 Å, Al at 1.7 Å, Al at 2.2 Å", "hse06_gap_eV": 8.2, "spin_orbit_coupling_included": false, "bare_ionisation_energy_eV": 7.6, "bare_electron_affinity_eV": -0.6}, "film": {"formula": "MoS2", "space_group": "R3m", "lattice_lengths_A": [3.178, 3.178, 18.608], "face": "(0001)", "cells_in_the_ending": 1, "outer_planes_before_relaxing": "S, Mo at 1.6 Å", "hse06_gap_eV": 1.41, "spin_orbit_coupling_included": true, "bare_ionisation_energy_eV": 5.62, "bare_electron_affinity_eV": 4.21}, "fit": "7 cells of MoS₂(0001) on 3 of Al₂O₃(0001), with [5-4-10] along [10-10], in 58.6 Å² and 204 atoms; the film is strained by −2.2% and −2.2% in the plane and +1.3% along its normal", "values": {"valence_offset_eV": 1.4, "conduction_offset_eV": -5.38, "work_of_separation_J_per_m2": 0.47, "shortest_distance_across_A": 2.73, "interface_dipole_eV": -0.57, "alignment": "straddling (type I), with the lower conduction edge in MoS₂ and the higher valence edge in MoS₂"}, "standard_errors": {}, "definitions": {"valence_offset_eV": "The film's valence edge less the substrate's.", "conduction_offset_eV": "The film's conduction edge less the substrate's.", "work_of_separation_J_per_m2": "The energy to part the interface into two relaxed slabs, with the film still strained.", "shortest_distance_across_A": "The shortest distance between an atom of the substrate and one of the film.", "interface_dipole_eV": "How far joining raises the film's levels against the substrate's, from where a common vacuum level puts them."}, "search": ["the learned potential PET-MAD, with D3's dispersion, relaxed 32 placings, and has a work of separation of 0.68 J/m² for this one", "Al₂O₃ ends, before relaxing and in one cell of its face, in Al, O₃ at 0.8 Å, Al at 1.7 Å, Al at 2.2 Å", "MoS₂ ends, before relaxing and in one cell of its face, in S, Mo at 1.6 Å"], "other_endings": [], "bonding": "shortest distance across 2.73 Å (S–Al, the film's atom first); contacts within 1.17 times their covalent radii and 0.7 Å of both atoms' shortest: none", "structure": {"cell_A": [[0.0, 8.226, 0.0], [-7.124, -4.113, 0.0], [0.0, 0.0, 53.76]], "symbols": "Al O O O Al Al O O O Al Al O O O Al Al O O O Al Al O O O Al Al O O O Al Al O O O Al Al O O O Al Al O O O Al Al O O O Al Al O O O Al Al O O O Al Al O O O Al Al O O O Al Al O O O Al Al O O O Al Al O O O Al Al O O O Al Al O O O Al Al O O O Al Al O O O Al Al O O O Al Al O O O Al Al O O O Al S Mo S S Mo S S Mo S S Mo S S Mo S S Mo S S Mo S S Mo S S Mo S S Mo S S Mo S S Mo S S Mo S S Mo S S Mo S S Mo S S Mo S S Mo S S Mo S S Mo S S Mo S S Mo S S Mo S S Mo S S Mo S S Mo S S Mo S S Mo S", "substrate_atoms": 120, "positions_from_the_learned_potential_A": [[-4.75, 2.74, 6.85], [-3.95, 1.27, 7.05], [-3.87, 4.17, 7.05], [-1.68, 2.78, 7.05], [-2.37, 1.37, 7.93], [-7.12, 4.11, 8.19], [-3.11, 0.09, 9.19], [-0.9, 1.37, 9.19], [-3.11, 2.65, 9.19], [-4.75, 2.74, 10.07], [-2.37, 1.37, 10.52], [-4.02, 4.0, 11.37], [-6.2, 2.74, 11.37], [-4.02, 1.48, 11.37], [-2.37, 4.11, 12.21], [-4.75, 2.74, 12.69], [-3.1, 2.85, 13.53], [-5.67, 4.11, 13.53], [-0.73, 1.26, 13.53], [-2.37, 1.37, 14.37], [-4.75, 0.0, 14.85], [-1.65, 2.63, 15.69], [-3.83, 1.37, 15.69], [-1.65, 0.11, 15.69], [-4.75, 2.74, 16.53], [-2.37, 1.37, 17.01], [-5.48, 1.48, 17.85], [-3.29, 2.74, 17.85], [-5.48, 4.0, 17.85], [-2.38, 4.11, 18.71], [-4.75, 2.74, 19.18], [-4.01, 1.28, 20.0], [-3.85, 4.13, 20.02], [-1.65, 2.84, 20.02], [-2.37, 1.39, 21.03], [-4.75, -0.0, 21.27], [-3.17, 0.11, 22.14], [-0.86, 1.35, 22.18], [-3.12, 2.71, 22.17], [-4.78, 2.72, 22.53], [-7.12, -1.37, 6.85], [-6.32, -2.84, 7.05], [-6.25, 0.06, 7.05], [-4.05, -1.33, 7.05], [-4.75, 5.48, 7.93], [-2.37, 4.11, 8.19], [-5.49, 4.2, 9.19], [-3.27, 5.48, 9.19], [-5.49, -1.46, 9.19], [-7.12, -1.37, 10.07], [-4.75, -2.74, 10.52], [-6.4, -0.11, 11.37], [-1.45, 2.74, 11.37], [-6.4, -2.63, 11.37], [-4.75, -0.0, 12.21], [-7.12, -1.37, 12.69], [-5.48, -1.26, 13.53], [-0.92, 4.11, 13.53], [-3.1, 5.37, 13.53], [-4.75, 5.48, 14.37], [-7.12, 4.11, 14.85], [-4.02, -1.48, 15.69], [-6.2, -2.74, 15.69], [-4.02, 4.22, 15.69], [-0.0, 2.74, 16.53], [-4.75, 5.48, 17.01], [-0.73, 1.48, 17.85], [-5.67, -1.37, 17.85], [-0.73, 4.0, 17.85], [-4.75, -0.0, 18.7], [-0.0, 2.74, 19.18], [-6.38, -2.85, 20.02], [-6.23, 0.0, 20.0], [-4.02, -1.28, 20.01], [-4.75, 5.48, 21.03], [-0.0, 0.01, 21.31], [-5.55, 4.2, 22.19], [-3.24, 5.44, 22.18], [-5.44, -1.42, 22.14], [-7.09, -1.35, 22.57], [-2.37, -1.37, 6.85], [-1.57, 5.38, 7.05], [-1.5, 0.06, 7.05], [-6.43, 2.78, 7.05], [-7.12, 1.37, 7.93], [-4.75, -0.0, 8.19], [-0.74, 4.2, 9.19], [-5.65, 1.37, 9.19], [-0.74, 6.76, 9.19], [-2.37, 6.85, 10.07], [-0.0, 5.48, 10.52], [-1.65, -0.11, 11.37], [-3.83, -1.37, 11.37], [-1.65, 5.6, 11.37], [-0.0, 8.23, 12.21], [-2.37, 6.85, 12.69], [-0.73, 6.97, 13.53], [-3.29, -0.0, 13.53], [-5.48, 1.26, 13.53], [-0.0, 5.48, 14.37], [-2.37, 4.11, 14.85], [-6.4, 2.63, 15.69], [-1.45, 5.48, 15.69], [-6.4, 0.11, 15.69], [-2.37, 6.85, 16.53], [-7.12, 1.37, 17.01], [-3.1, 5.6, 17.85], [-0.92, 6.85, 17.85], [-3.1, -0.11, 17.85], [-0.0, 8.23, 18.72], [-2.37, -1.37, 19.18], [-1.63, 5.38, 20.02], [-1.47, 0.01, 20.02], [-6.4, 2.83, 20.02], [-0.01, 5.48, 21.03], [-2.38, 4.11, 21.31], [-0.8, 4.19, 22.17], [-5.63, 1.3, 22.13], [-0.71, 6.82, 22.18], [-2.38, -1.35, 22.5], [-1.32, 5.43, 46.91], [-2.67, 4.25, 45.33], [-1.32, 5.43, 43.76], [-1.66, 7.18, 40.72], [-3.01, 6.01, 39.15], [-1.66, 7.18, 37.57], [-3.01, 6.01, 34.44], [-1.32, 5.42, 32.87], [-3.01, 6.01, 31.29], [-1.26, 5.41, 28.26], [-2.64, 4.24, 26.7], [-1.3, 5.43, 25.11], [-6.4, -1.03, 46.91], [-0.64, 1.9, 45.33], [-6.4, -1.03, 43.76], [-6.75, 0.72, 40.72], [-0.98, 3.66, 39.15], [-6.75, 0.72, 37.57], [-0.98, 3.66, 34.44], [-6.41, -1.04, 32.87], [-0.98, 3.66, 31.29], [-6.37, -1.03, 28.24], [-0.61, 1.88, 26.7], [-6.41, -1.06, 25.1], [-2.33, 2.49, 46.91], [-3.69, 1.32, 45.33], [-2.33, 2.49, 43.76], [-2.67, 4.25, 40.72], [-4.03, 3.07, 39.15], [-2.67, 4.25, 37.57], [-4.03, 3.07, 34.44], [-2.34, 2.48, 32.87], [-4.03, 3.07, 31.29], [-2.31, 2.47, 28.27], [-3.64, 1.3, 26.67], [-2.28, 2.48, 25.12], [-4.37, 4.84, 46.91], [-5.72, 3.67, 45.33], [-4.37, 4.84, 43.76], [-4.71, -1.63, 40.72], [-6.07, -2.8, 39.15], [-4.71, -1.63, 37.57], [-6.07, -2.8, 34.44], [-4.37, 4.83, 32.87], [-6.07, -2.8, 31.29], [-4.33, 4.84, 28.27], [-5.68, 3.67, 26.7], [-4.33, 4.81, 25.12], [-0.3, 0.14, 46.91], [-1.65, 7.19, 45.33], [-0.3, 0.14, 43.76], [-0.64, 1.9, 40.72], [-2.0, 0.72, 39.15], [-0.64, 1.9, 37.57], [-2.0, 0.72, 34.44], [-0.3, 0.13, 32.87], [-2.0, 0.72, 31.29], [-0.26, 0.13, 28.29], [-1.61, 7.17, 26.7], [-0.26, 0.12, 25.14], [-3.35, -0.45, 46.91], [-4.71, -1.62, 45.33], [-3.35, -0.45, 43.76], [-3.69, 1.31, 40.72], [-5.05, 0.13, 39.15], [-3.69, 1.31, 37.57], [-5.05, 0.13, 34.44], [-3.35, -0.45, 32.87], [-5.05, 0.13, 31.29], [-3.33, -0.47, 28.26], [-4.68, -1.64, 26.67], [-3.29, -0.49, 25.11], [-5.39, 1.9, 46.91], [-6.74, 0.73, 45.33], [-5.39, 1.9, 43.76], [-5.73, 3.66, 40.72], [-7.08, 2.48, 39.15], [-5.73, 3.66, 37.57], [-7.08, 2.48, 34.44], [-5.39, 1.9, 32.87], [-7.08, 2.48, 31.29], [-5.35, 1.88, 28.25], [-6.71, 0.73, 26.65], [-5.32, 1.94, 25.11]], "relaxed_positions_A": [[-4.75, 2.74, 6.85], [-3.95, 1.27, 7.05], [-3.87, 4.17, 7.05], [-1.68, 2.78, 7.05], [-2.37, 1.37, 7.93], [-7.12, 4.11, 8.19], [-3.11, 0.09, 9.19], [-0.9, 1.37, 9.19], [-3.11, 2.65, 9.19], [-4.75, 2.74, 10.07], [-2.37, 1.37, 10.52], [-4.02, 4.0, 11.37], [-6.2, 2.74, 11.37], [-4.02, 1.48, 11.37], [-2.37, 4.11, 12.21], [-4.75, 2.74, 12.69], [-3.1, 2.85, 13.53], [-5.67, 4.11, 13.53], [-0.73, 1.26, 13.53], [-2.37, 1.37, 14.37], [-4.75, 0.0, 14.85], [-1.65, 2.63, 15.69], [-3.83, 1.37, 15.69], [-1.65, 0.11, 15.69], [-4.75, 2.74, 16.53], [-2.37, 1.37, 17.01], [-5.48, 1.48, 17.85], [-3.29, 2.74, 17.85], [-5.48, 4.0, 17.85], [-2.38, 4.11, 18.69], [-4.75, 2.74, 19.16], [-4.01, 1.28, 20.01], [-3.85, 4.12, 20.03], [-1.65, 2.84, 20.02], [-2.37, 1.38, 21.02], [-4.75, -0.0, 21.26], [-3.18, 0.12, 22.14], [-0.86, 1.34, 22.19], [-3.1, 2.7, 22.17], [-4.78, 2.72, 22.42], [-7.12, -1.37, 6.85], [-6.32, -2.84, 7.05], [-6.25, 0.06, 7.05], [-4.05, -1.33, 7.05], [-4.75, 5.48, 7.93], [-2.37, 4.11, 8.19], [-5.49, 4.2, 9.19], [-3.27, 5.48, 9.19], [-5.49, -1.46, 9.19], [-7.12, -1.37, 10.07], [-4.75, -2.74, 10.52], [-6.4, -0.11, 11.37], [-1.45, 2.74, 11.37], [-6.4, -2.63, 11.37], [-4.75, 0.0, 12.21], [-7.12, -1.37, 12.69], [-5.48, -1.26, 13.53], [-0.92, 4.11, 13.53], [-3.1, 5.37, 13.53], [-4.75, 5.48, 14.37], [-7.12, 4.11, 14.85], [-4.02, -1.48, 15.69], [-6.2, -2.74, 15.69], [-4.02, 4.22, 15.69], [0.0, 2.74, 16.53], [-4.75, 5.48, 17.01], [-0.73, 1.48, 17.85], [-5.67, -1.37, 17.85], [-0.73, 4.0, 17.85], [-4.75, 0.0, 18.68], [-0.0, 2.74, 19.16], [-6.38, -2.84, 20.02], [-6.22, -0.0, 20.01], [-4.01, -1.28, 20.02], [-4.75, 5.48, 21.02], [-0.0, 0.01, 21.29], [-5.56, 4.2, 22.19], [-3.24, 5.42, 22.18], [-5.43, -1.42, 22.15], [-7.09, -1.36, 22.48], [-2.37, -1.37, 6.85], [-1.57, 5.38, 7.05], [-1.5, 0.06, 7.05], [-6.43, 2.78, 7.05], [-7.12, 1.37, 7.93], [-4.75, -0.0, 8.19], [-0.74, 4.2, 9.19], [-5.65, 1.37, 9.19], [-0.74, 6.76, 9.19], [-2.37, 6.85, 10.07], [-0.0, 5.48, 10.52], [-1.65, -0.11, 11.37], [-3.83, -1.37, 11.37], [-1.65, 5.6, 11.37], [0.0, 8.23, 12.21], [-2.37, 6.85, 12.69], [-0.73, 6.97, 13.53], [-3.29, 0.0, 13.53], [-5.48, 1.26, 13.53], [0.0, 5.48, 14.37], [-2.37, 4.11, 14.85], [-6.4, 2.63, 15.69], [-1.45, 5.48, 15.69], [-6.4, 0.11, 15.69], [-2.37, 6.85, 16.53], [-7.12, 1.37, 17.01], [-3.1, 5.6, 17.85], [-0.92, 6.85, 17.85], [-3.1, -0.11, 17.85], [0.0, 8.23, 18.69], [-2.37, -1.37, 19.15], [-1.64, 5.39, 20.03], [-1.47, 0.0, 20.03], [-6.39, 2.83, 20.03], [-0.0, 5.48, 21.02], [-2.38, 4.11, 21.29], [-0.8, 4.2, 22.18], [-5.63, 1.29, 22.15], [-0.7, 6.82, 22.19], [-2.38, -1.36, 22.36], [-1.27, 5.42, 47.01], [-2.63, 4.24, 45.43], [-1.27, 5.42, 43.86], [-1.61, 7.18, 40.82], [-2.97, 6.0, 39.25], [-1.61, 7.18, 37.67], [-2.97, 6.0, 34.54], [-1.28, 5.41, 32.97], [-2.97, 6.0, 31.39], [-1.26, 5.41, 28.27], [-2.63, 4.25, 26.7], [-1.29, 5.43, 25.11], [-6.36, -1.04, 47.01], [-0.59, 1.89, 45.43], [-6.36, -1.04, 43.86], [-6.7, 0.71, 40.82], [-0.94, 3.65, 39.25], [-6.7, 0.71, 37.67], [-0.94, 3.65, 34.54], [-6.36, -1.05, 32.97], [-0.94, 3.65, 31.39], [-6.36, -1.03, 28.26], [-0.6, 1.89, 26.71], [-6.39, -1.06, 25.11], [-2.29, 2.48, 47.01], [-3.65, 1.31, 45.43], [-2.29, 2.48, 43.86], [-2.63, 4.24, 40.82], [-3.99, 3.06, 39.25], [-2.63, 4.24, 37.67], [-3.99, 3.06, 34.54], [-2.29, 2.48, 32.97], [-3.99, 3.06, 31.39], [-2.3, 2.48, 28.28], [-3.64, 1.31, 26.69], [-2.28, 2.48, 25.13], [-4.33, 4.83, 47.01], [-5.68, 3.66, 45.43], [-4.33, 4.83, 43.86], [-4.67, -1.64, 40.82], [-6.02, -2.81, 39.25], [-4.67, -1.64, 37.67], [-6.02, -2.81, 34.54], [-4.33, 4.83, 32.97], [-6.02, -2.81, 31.39], [-4.32, 4.85, 28.28], [-5.68, 3.67, 26.71], [-4.32, 4.83, 25.12], [-0.26, 0.13, 47.01], [-1.61, 7.18, 45.43], [-0.26, 0.13, 43.86], [-0.6, 1.89, 40.82], [-1.95, 0.71, 39.25], [-0.6, 1.89, 37.67], [-1.95, 0.71, 34.54], [-0.26, 0.13, 32.97], [-1.95, 0.71, 31.39], [-0.26, 0.13, 28.29], [-1.61, 7.18, 26.71], [-0.25, 0.13, 25.13], [-3.31, -0.45, 47.01], [-4.66, -1.63, 45.43], [-3.31, -0.45, 43.86], [-3.65, 1.3, 40.82], [-5.01, 0.13, 39.25], [-3.65, 1.3, 37.67], [-5.01, 0.13, 34.54], [-3.31, -0.46, 32.97], [-5.01, 0.12, 31.39], [-3.32, -0.46, 28.27], [-4.67, -1.64, 26.68], [-3.3, -0.47, 25.12], [-5.34, 1.9, 47.01], [-6.7, 0.72, 45.43], [-5.34, 1.9, 43.86], [-5.69, 3.65, 40.82], [-7.04, 2.48, 39.25], [-5.69, 3.65, 37.67], [-7.04, 2.48, 34.54], [-5.35, 1.89, 32.97], [-7.04, 2.48, 31.39], [-5.34, 1.89, 28.26], [-6.71, 0.73, 26.67], [-5.32, 1.94, 25.11]], "largest_force_eV_per_A": 0.023}, "run_times": ["structure search with the learned potential PET-MAD and D3 (204 atoms): 526 s on 16 vCPUs (AMD EPYC).", "r²SCAN+rVV10 potentials and edges of a bulk crystal in our DFT code, 2 runs (3 to 10 atoms): 8 to 9 s each on 16 vCPUs (AMD EPYC).", "HSE06 band edges of a bulk crystal in our DFT code, 2 runs (3 to 10 atoms): 17 to 20 s each on 16 vCPUs (AMD EPYC, Intel Xeon).", "r²SCAN+rVV10 relaxation of a slab in our DFT code, 3 runs (84 to 204 atoms): 58 to 424 s each on 16 vCPUs (AMD EPYC, Intel Xeon).", "r²SCAN+rVV10 single point of a slab in our DFT code, 3 runs (84 to 204 atoms): 48 to 549 s each on 16 vCPUs (AMD EPYC, Intel Xeon)."]}